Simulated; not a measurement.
{"series": "Thermal ALD on RuAl(110) from Ru(acac)3", "what_changes": "the co-reactant", "about": "These values are gathered from the members' own records, and the series may have further members that aren't given here. A pair of members is compared in the methods that have both. The methods disagree on it if two put it in opposite orders, each by more than any stated margin, and it's otherwise too close to tell if one is within that margin. Signs are counted likewise. A percentage is null where the mean size is within the margin. Agreement between methods doesn't show that they're right.", "quantities": [{"quantity": "the lowest temperature at which the film grows, limited or not, in K", "methods_and_checks": ["Our own mean-field simulations of thermal ALD on one face of the film, every 25 °C from 50 to 650 °C, with rate constants from plane-wave DFT: rev-vdW-DF2's structures and vibrations, and each functional's single points. Doses are 10 Pa of the precursor for 2 s and 100 Pa of each co-reactant for 10 s. optB88-vdW is close kin to rev-vdW-DF2, and RPBE has no dispersion, which can give a molecule a false barrier to landing. The model has only the film's own surface and buries free carbon only where a quantity says so, so it can miss the decomposition that ends a real window. It assumes that by-products never return, so that an uphill cycle can run, that a dose of Si or B limits itself, and that just one layer of a compound film can react in a cycle, and mixes freely. It also assumes that H and a co-reactant's own species don't crowd the precursor's, though in DFT's layers they do. Many windows rest on that, so a note gives rev-vdW-DF2's value with shared crowding where it differs. Each cycle has its own list of steps, whose choice can change a carbon-bearing precursor's growth hundreds of times, and decide whether there is any. A full layer can jam, since a step's products need their whole size in it, which can give a false lack of growth. Growth can be very sensitive to those sizes: making one residue 7% smaller cut one cycle's a hundredfold, and giving fragments that differ only in H their own sizes, in place of one, moved some onsets by over 200 K, in several functionals alike. Growth counts as the film's where it's near its composition, the precursor doesn't go on depositing with its residues, and no one foreign solid stays favoured, with over one atom a nm² of its foreign elements on the face, through all the doses (in unlimited growth, the precursor's) of the last cycle, or of most of the last ones where they swing. One usually is after some dose, so a real film may be impure. Growth doesn't count as self-limited where a longer dose of the precursor, or of a co-reactant with Al or Zn, was found to raise the deposit steeply, to several layers. All four functionals put every checked deposition from a halide, a carbonyl or RuO4 too far uphill, by about half of its enthalpy's mean size, so a lack of growth, or etching, may be false even where they agree. This model missed our pass mark against published processes (70% of each outcome right, and temperatures within 50 K, better than guessing their median and 75% in order). So did an earlier version, whose cases guided its changes. It ran at its own doses, on flat faces, and is fitted to no case, but wasn't built blind to any. Growth counted, self-limited or not, at any temperature that the paper tried, unless one foreign solid stayed favoured. The figures are rev-vdW-DF2's. Its new cases are too few for a pass. Of 6 processes that grew the metal, it grew it in 3, but all of those are just old cases with one more dose. In 6 that grew an oxide or a nitride, it grew no metal, but nothing else either. For 7 precursors, its temperatures of decomposition were a mean 219 K from the published ones (42% of the absolute temperature; +162 K with its sign), or 120 K (23%; +40 K) if their carbon can become graphite, against 85 K for guessing their median. Many of the published ones are only upper bounds, and one is disputed. On the old cases, which are no test of the changes, it grew the metal in 19 of the 24 that did (RPBE in 4, and rev-vdW-DF2 in 2 if every adsorbate crowds every other), and wrongly in 3 of the 11 that didn't. It was off by 78 K (16%; +58 K) in 18 lowest reported temperatures of growth, against 47 K for guessing, and by 267 K (50%; +255 K) in 8 of decomposition, or 126 K (24%; +37 K) with graphite, against 86 K. Temperatures outside 50 to 650 °C count as those ends, and without graphite 9 of the 15 precursors didn't decompose below 650 °C. Most of the processes that grew the metal burn the ligands of Ru, Rh or Ir, and none confirms the model's growth from a chloride, or of a silicide or an aluminide. The model also missed our pass mark on published processes for Co, Cu, Ni, Pt, W and four nitrides, with no silicide or aluminide among them. They were listed beforehand, but the model was then changed after runs on closely related cycles, and a few weren't calculated. In rev-vdW-DF2 it grew the metal in 13 of 15 that did (7 if every adsorbate crowds every other, and 4 in RPBE), though two of those were only a Cu precursor's own decomposition. The count stayed at 13 until more of nitrogen's steps were added, which made it 14, but that came after these results had been seen, so the gain is no test. It grew the metal in just 2 of 12 more that had been set aside as poorer tests. It grew a conducting nitride in 2 of 10 that did, and only from 450 °C. Of 28 that gave an oxide, another nitride or nothing, it wrongly grew the conductor in 11 (4 with that crowding), and nothing in 14. With O₂ or O₃ as the only co-reactant, all 12 processes of Co, Cu, Ni and W really gave oxides, but it gave the metal in 7. It was off by a mean 122 K (23% of the absolute temperature; +89 K with its sign) in 11 lowest reported temperatures of growth, most of all on the nitrides, against 79 K for guessing their median. In 11 temperatures of decomposition, many only bounds and none on Cu or Ni, it was off by 264 K (51%; +264 K), or 135 K (26%; +84 K) with graphite, against 66 K. Those figures count as 650 °C the 2 that didn't grow below that, and the 7 that didn't decompose (1 with graphite)."], "members": [{"member": "Al(C2H5)3", "note": "None up to 923 K in rev-vdW-DF2, r²SCAN+rVV10, optB88-vdW and RPBE. As the precursor lands, a ligand already lets go of much of its hold on the metal, so its binding includes that, and its first barriers aren't those of the whole molecule. Whether a search finds such a form is partly chance, and can make similar precursors' binding differ by over 2 eV. The precursor's carbon has no sink in the model's main runs, so any that stays shuts the face, and limits the growth by assumption. A lack of deposition by the precursor alone, or a window's upper end, is therefore no sign that it's stable. In the other limit, if its carbon can also become graphite with no barrier, which may be too easy, the precursor alone first goes on depositing at 500 °C in rev-vdW-DF2. Only bare C atoms and chains become graphite, so any other fragments can jam the face, and delay that by over 100 K."}, {"member": "Al(CH3)2Cl and then H2", "note": "None up to 923 K in rev-vdW-DF2, r²SCAN+rVV10, optB88-vdW and RPBE. With shared crowding, 648 K. As the precursor lands, a ligand already lets go of much of its hold on the metal, so its binding includes that, and its first barriers aren't those of the whole molecule. Whether a search finds such a form is partly chance, and can make similar precursors' binding differ by over 2 eV. The precursor's carbon has no sink in the model's main runs, so any that stays shuts the face, and limits the growth by assumption. A lack of deposition by the precursor alone, or a window's upper end, is therefore no sign that it's stable. In the other limit, if its carbon can also become graphite with no barrier, which may be too easy, the precursor alone first goes on depositing at 500 °C in rev-vdW-DF2. Only bare C atoms and chains become graphite, so any other fragments can jam the face, and delay that by over 100 K. At 275 to 300 °C in rev-vdW-DF2; 300 °C in r²SCAN+rVV10; 275 to 300 °C in optB88-vdW the cycles don't settle, but swing, and their mean is given. Such swings need the model's uniform layer, and may not be real."}, {"member": "Al(CH3)3", "note": "None up to 923 K in rev-vdW-DF2, r²SCAN+rVV10, optB88-vdW and RPBE. As the precursor lands, a ligand already lets go of much of its hold on the metal, so its binding includes that, and its first barriers aren't those of the whole molecule. Whether a search finds such a form is partly chance, and can make similar precursors' binding differ by over 2 eV. The precursor's carbon has no sink in the model's main runs, so any that stays shuts the face, and limits the growth by assumption. A lack of deposition by the precursor alone, or a window's upper end, is therefore no sign that it's stable. In the other limit, if its carbon can also become graphite with no barrier, which may be too easy, the precursor alone first goes on depositing at 500 °C in rev-vdW-DF2. Only bare C atoms and chains become graphite, so any other fragments can jam the face, and delay that by over 100 K."}, {"member": "Al(CH3)3 and then H2", "note": "None up to 923 K in rev-vdW-DF2, r²SCAN+rVV10, optB88-vdW and RPBE. With shared crowding, 648 K. The cycles already deposit from 598 K in rev-vdW-DF2 (solid Al2O3) and 598 K in optB88-vdW (solid Al2O3), and only the favouring of that solid keeps this from counting. How much of it would form wasn't calculated. As the precursor lands, a ligand already lets go of much of its hold on the metal, so its binding includes that, and its first barriers aren't those of the whole molecule. Whether a search finds such a form is partly chance, and can make similar precursors' binding differ by over 2 eV. The precursor's carbon has no sink in the model's main runs, so any that stays shuts the face, and limits the growth by assumption. A lack of deposition by the precursor alone, or a window's upper end, is therefore no sign that it's stable. In the other limit, if its carbon can also become graphite with no barrier, which may be too easy, the precursor alone first goes on depositing at 500 °C in rev-vdW-DF2. Only bare C atoms and chains become graphite, so any other fragments can jam the face, and delay that by over 100 K. In rev-vdW-DF2 at 350 to 400 °C a dose converts or removes nearly all of the main solid in the one layer within reach, so with a deeper reach it might go on."}, {"member": "Al(CH3CH(CH2)CH3)3", "note": "None up to 923 K in rev-vdW-DF2, r²SCAN+rVV10, optB88-vdW and RPBE. As the precursor lands, a ligand already lets go of much of its hold on the metal, so its binding includes that, and its first barriers aren't those of the whole molecule. Whether a search finds such a form is partly chance, and can make similar precursors' binding differ by over 2 eV. The precursor's carbon has no sink in the model's main runs, so any that stays shuts the face, and limits the growth by assumption. A lack of deposition by the precursor alone, or a window's upper end, is therefore no sign that it's stable. In the other limit, if its carbon can also become graphite with no barrier, which may be too easy, the precursor alone first goes on depositing at 500 °C in rev-vdW-DF2. Only bare C atoms and chains become graphite, so any other fragments can jam the face, and delay that by over 100 K."}, {"member": "Al(N(CH3)2)3 and then H2", "note": "None up to 923 K in r²SCAN+rVV10 and RPBE. With shared crowding, 623 K. The cycles already deposit from 598 K in rev-vdW-DF2 (solid AlN), 673 K in r²SCAN+rVV10 (solid AlN) and 598 K in optB88-vdW (solid Al2O3), and only the favouring of that solid keeps this from counting. How much of it would form wasn't calculated. As the precursor lands, a ligand already lets go of much of its hold on the metal, so its binding includes that, and its first barriers aren't those of the whole molecule. Whether a search finds such a form is partly chance, and can make similar precursors' binding differ by over 2 eV. The precursor's carbon has no sink in the model's main runs, so any that stays shuts the face, and limits the growth by assumption. A lack of deposition by the precursor alone, or a window's upper end, is therefore no sign that it's stable. In the other limit, if its carbon can also become graphite with no barrier, which may be too easy, the precursor alone first goes on depositing at 500 °C in rev-vdW-DF2. Only bare C atoms and chains become graphite, so any other fragments can jam the face, and delay that by over 100 K. At 275 °C in optB88-vdW the cycles don't settle, but swing, and their mean is given. Such swings need the model's uniform layer, and may not be real.", "rev-vdW-DF2": 723.0, "optB88-vdW": 673.0}, {"member": "AlCl3 and then H2", "note": "None up to 923 K in optB88-vdW and RPBE. With shared crowding, none. As the precursor lands, a ligand already lets go of much of its hold on the metal, so its binding includes that, and its first barriers aren't those of the whole molecule. Whether a search finds such a form is partly chance, and can make similar precursors' binding differ by over 2 eV. The precursor's carbon has no sink in the model's main runs, so any that stays shuts the face, and limits the growth by assumption. A lack of deposition by the precursor alone, or a window's upper end, is therefore no sign that it's stable. In the other limit, if its carbon can also become graphite with no barrier, which may be too easy, the precursor alone first goes on depositing at 500 °C in rev-vdW-DF2. Only bare C atoms and chains become graphite, so any other fragments can jam the face, and delay that by over 100 K. At 300 °C in r²SCAN+rVV10; 275 °C in optB88-vdW the cycles don't settle, but swing, and their mean is given. Such swings need the model's uniform layer, and may not be real.", "rev-vdW-DF2": 723.0, "r²SCAN+rVV10": 773.0}, {"member": "AlH(CH3)2", "note": "None up to 923 K in rev-vdW-DF2, r²SCAN+rVV10, optB88-vdW and RPBE. As the precursor lands, a ligand already lets go of much of its hold on the metal, so its binding includes that, and its first barriers aren't those of the whole molecule. Whether a search finds such a form is partly chance, and can make similar precursors' binding differ by over 2 eV. The precursor's carbon has no sink in the model's main runs, so any that stays shuts the face, and limits the growth by assumption. A lack of deposition by the precursor alone, or a window's upper end, is therefore no sign that it's stable. In the other limit, if its carbon can also become graphite with no barrier, which may be too easy, the precursor alone first goes on depositing at 500 °C in rev-vdW-DF2. Only bare C atoms and chains become graphite, so any other fragments can jam the face, and delay that by over 100 K. In r²SCAN+rVV10 the equations couldn't be integrated at some temperatures up to 400 °C, which count as giving no growth."}, {"member": "AlH3(N(CH3)3)", "note": "None up to 923 K in rev-vdW-DF2, r²SCAN+rVV10, optB88-vdW and RPBE. As the precursor lands, a ligand already lets go of much of its hold on the metal, so its binding includes that, and its first barriers aren't those of the whole molecule. Whether a search finds such a form is partly chance, and can make similar precursors' binding differ by over 2 eV. The precursor's carbon has no sink in the model's main runs, so any that stays shuts the face, and limits the growth by assumption. A lack of deposition by the precursor alone, or a window's upper end, is therefore no sign that it's stable. In the other limit, if its carbon can also become graphite with no barrier, which may be too easy, the precursor alone first goes on depositing at 500 °C in rev-vdW-DF2. Only bare C atoms and chains become graphite, so any other fragments can jam the face, and delay that by over 100 K."}]}, {"quantity": "the width of the film's window of self-limited growth up to 400 °C, in K (25 for each temperature in it)", "methods_and_checks": ["Our own mean-field simulations of thermal ALD on one face of the film, every 25 °C from 50 to 650 °C, with rate constants from plane-wave DFT: rev-vdW-DF2's structures and vibrations, and each functional's single points. Doses are 10 Pa of the precursor for 2 s and 100 Pa of each co-reactant for 10 s. optB88-vdW is close kin to rev-vdW-DF2, and RPBE has no dispersion, which can give a molecule a false barrier to landing. The model has only the film's own surface and buries free carbon only where a quantity says so, so it can miss the decomposition that ends a real window. It assumes that by-products never return, so that an uphill cycle can run, that a dose of Si or B limits itself, and that just one layer of a compound film can react in a cycle, and mixes freely. It also assumes that H and a co-reactant's own species don't crowd the precursor's, though in DFT's layers they do. Many windows rest on that, so a note gives rev-vdW-DF2's value with shared crowding where it differs. Each cycle has its own list of steps, whose choice can change a carbon-bearing precursor's growth hundreds of times, and decide whether there is any. A full layer can jam, since a step's products need their whole size in it, which can give a false lack of growth. Growth can be very sensitive to those sizes: making one residue 7% smaller cut one cycle's a hundredfold, and giving fragments that differ only in H their own sizes, in place of one, moved some onsets by over 200 K, in several functionals alike. Growth counts as the film's where it's near its composition, the precursor doesn't go on depositing with its residues, and no one foreign solid stays favoured, with over one atom a nm² of its foreign elements on the face, through all the doses (in unlimited growth, the precursor's) of the last cycle, or of most of the last ones where they swing. One usually is after some dose, so a real film may be impure. Growth doesn't count as self-limited where a longer dose of the precursor, or of a co-reactant with Al or Zn, was found to raise the deposit steeply, to several layers. All four functionals put every checked deposition from a halide, a carbonyl or RuO4 too far uphill, by about half of its enthalpy's mean size, so a lack of growth, or etching, may be false even where they agree. This model missed our pass mark against published processes (70% of each outcome right, and temperatures within 50 K, better than guessing their median and 75% in order). So did an earlier version, whose cases guided its changes. It ran at its own doses, on flat faces, and is fitted to no case, but wasn't built blind to any. Growth counted, self-limited or not, at any temperature that the paper tried, unless one foreign solid stayed favoured. The figures are rev-vdW-DF2's. Its new cases are too few for a pass. Of 6 processes that grew the metal, it grew it in 3, but all of those are just old cases with one more dose. In 6 that grew an oxide or a nitride, it grew no metal, but nothing else either. For 7 precursors, its temperatures of decomposition were a mean 219 K from the published ones (42% of the absolute temperature; +162 K with its sign), or 120 K (23%; +40 K) if their carbon can become graphite, against 85 K for guessing their median. Many of the published ones are only upper bounds, and one is disputed. On the old cases, which are no test of the changes, it grew the metal in 19 of the 24 that did (RPBE in 4, and rev-vdW-DF2 in 2 if every adsorbate crowds every other), and wrongly in 3 of the 11 that didn't. It was off by 78 K (16%; +58 K) in 18 lowest reported temperatures of growth, against 47 K for guessing, and by 267 K (50%; +255 K) in 8 of decomposition, or 126 K (24%; +37 K) with graphite, against 86 K. Temperatures outside 50 to 650 °C count as those ends, and without graphite 9 of the 15 precursors didn't decompose below 650 °C. Most of the processes that grew the metal burn the ligands of Ru, Rh or Ir, and none confirms the model's growth from a chloride, or of a silicide or an aluminide. The model also missed our pass mark on published processes for Co, Cu, Ni, Pt, W and four nitrides, with no silicide or aluminide among them. They were listed beforehand, but the model was then changed after runs on closely related cycles, and a few weren't calculated. In rev-vdW-DF2 it grew the metal in 13 of 15 that did (7 if every adsorbate crowds every other, and 4 in RPBE), though two of those were only a Cu precursor's own decomposition. The count stayed at 13 until more of nitrogen's steps were added, which made it 14, but that came after these results had been seen, so the gain is no test. It grew the metal in just 2 of 12 more that had been set aside as poorer tests. It grew a conducting nitride in 2 of 10 that did, and only from 450 °C. Of 28 that gave an oxide, another nitride or nothing, it wrongly grew the conductor in 11 (4 with that crowding), and nothing in 14. With O₂ or O₃ as the only co-reactant, all 12 processes of Co, Cu, Ni and W really gave oxides, but it gave the metal in 7. It was off by a mean 122 K (23% of the absolute temperature; +89 K with its sign) in 11 lowest reported temperatures of growth, most of all on the nitrides, against 79 K for guessing their median. In 11 temperatures of decomposition, many only bounds and none on Cu or Ni, it was off by 264 K (51%; +264 K), or 135 K (26%; +84 K) with graphite, against 66 K. Those figures count as 650 °C the 2 that didn't grow below that, and the 7 that didn't decompose (1 with graphite)."], "members": [{"member": "Al(C2H5)3", "note": "As the precursor lands, a ligand already lets go of much of its hold on the metal, so its binding includes that, and its first barriers aren't those of the whole molecule. Whether a search finds such a form is partly chance, and can make similar precursors' binding differ by over 2 eV. The precursor's carbon has no sink in the model's main runs, so any that stays shuts the face, and limits the growth by assumption. A lack of deposition by the precursor alone, or a window's upper end, is therefore no sign that it's stable. In the other limit, if its carbon can also become graphite with no barrier, which may be too easy, the precursor alone first goes on depositing at 500 °C in rev-vdW-DF2. Only bare C atoms and chains become graphite, so any other fragments can jam the face, and delay that by over 100 K.", "rev-vdW-DF2": 0.0, "r²SCAN+rVV10": 0.0, "optB88-vdW": 0.0, "RPBE": 0.0}, {"member": "Al(CH3)2Cl and then H2", "note": "With shared crowding, 25 K. As the precursor lands, a ligand already lets go of much of its hold on the metal, so its binding includes that, and its first barriers aren't those of the whole molecule. Whether a search finds such a form is partly chance, and can make similar precursors' binding differ by over 2 eV. The precursor's carbon has no sink in the model's main runs, so any that stays shuts the face, and limits the growth by assumption. A lack of deposition by the precursor alone, or a window's upper end, is therefore no sign that it's stable. In the other limit, if its carbon can also become graphite with no barrier, which may be too easy, the precursor alone first goes on depositing at 500 °C in rev-vdW-DF2. Only bare C atoms and chains become graphite, so any other fragments can jam the face, and delay that by over 100 K. At 275 to 300 °C in rev-vdW-DF2; 300 °C in r²SCAN+rVV10; 275 to 300 °C in optB88-vdW the cycles don't settle, but swing, and their mean is given. Such swings need the model's uniform layer, and may not be real.", "rev-vdW-DF2": 0.0, "r²SCAN+rVV10": 0.0, "optB88-vdW": 0.0, "RPBE": 0.0}, {"member": "Al(CH3)3", "note": "As the precursor lands, a ligand already lets go of much of its hold on the metal, so its binding includes that, and its first barriers aren't those of the whole molecule. Whether a search finds such a form is partly chance, and can make similar precursors' binding differ by over 2 eV. The precursor's carbon has no sink in the model's main runs, so any that stays shuts the face, and limits the growth by assumption. A lack of deposition by the precursor alone, or a window's upper end, is therefore no sign that it's stable. In the other limit, if its carbon can also become graphite with no barrier, which may be too easy, the precursor alone first goes on depositing at 500 °C in rev-vdW-DF2. Only bare C atoms and chains become graphite, so any other fragments can jam the face, and delay that by over 100 K.", "rev-vdW-DF2": 0.0, "r²SCAN+rVV10": 0.0, "optB88-vdW": 0.0, "RPBE": 0.0}, {"member": "Al(CH3)3 and then H2", "note": "With shared crowding, 25 K. As the precursor lands, a ligand already lets go of much of its hold on the metal, so its binding includes that, and its first barriers aren't those of the whole molecule. Whether a search finds such a form is partly chance, and can make similar precursors' binding differ by over 2 eV. The precursor's carbon has no sink in the model's main runs, so any that stays shuts the face, and limits the growth by assumption. A lack of deposition by the precursor alone, or a window's upper end, is therefore no sign that it's stable. In the other limit, if its carbon can also become graphite with no barrier, which may be too easy, the precursor alone first goes on depositing at 500 °C in rev-vdW-DF2. Only bare C atoms and chains become graphite, so any other fragments can jam the face, and delay that by over 100 K. In rev-vdW-DF2 at 350 to 400 °C a dose converts or removes nearly all of the main solid in the one layer within reach, so with a deeper reach it might go on.", "rev-vdW-DF2": 0.0, "r²SCAN+rVV10": 0.0, "optB88-vdW": 0.0, "RPBE": 0.0}, {"member": "Al(CH3CH(CH2)CH3)3", "note": "As the precursor lands, a ligand already lets go of much of its hold on the metal, so its binding includes that, and its first barriers aren't those of the whole molecule. Whether a search finds such a form is partly chance, and can make similar precursors' binding differ by over 2 eV. The precursor's carbon has no sink in the model's main runs, so any that stays shuts the face, and limits the growth by assumption. A lack of deposition by the precursor alone, or a window's upper end, is therefore no sign that it's stable. In the other limit, if its carbon can also become graphite with no barrier, which may be too easy, the precursor alone first goes on depositing at 500 °C in rev-vdW-DF2. Only bare C atoms and chains become graphite, so any other fragments can jam the face, and delay that by over 100 K.", "rev-vdW-DF2": 0.0, "r²SCAN+rVV10": 0.0, "optB88-vdW": 0.0, "RPBE": 0.0}, {"member": "Al(N(CH3)2)3 and then H2", "note": "With shared crowding, 50 K. As the precursor lands, a ligand already lets go of much of its hold on the metal, so its binding includes that, and its first barriers aren't those of the whole molecule. Whether a search finds such a form is partly chance, and can make similar precursors' binding differ by over 2 eV. The precursor's carbon has no sink in the model's main runs, so any that stays shuts the face, and limits the growth by assumption. A lack of deposition by the precursor alone, or a window's upper end, is therefore no sign that it's stable. In the other limit, if its carbon can also become graphite with no barrier, which may be too easy, the precursor alone first goes on depositing at 500 °C in rev-vdW-DF2. Only bare C atoms and chains become graphite, so any other fragments can jam the face, and delay that by over 100 K. At 275 °C in optB88-vdW the cycles don't settle, but swing, and their mean is given. Such swings need the model's uniform layer, and may not be real.", "rev-vdW-DF2": 0.0, "r²SCAN+rVV10": 0.0, "optB88-vdW": 25.0, "RPBE": 0.0}, {"member": "AlCl3 and then H2", "note": "As the precursor lands, a ligand already lets go of much of its hold on the metal, so its binding includes that, and its first barriers aren't those of the whole molecule. Whether a search finds such a form is partly chance, and can make similar precursors' binding differ by over 2 eV. The precursor's carbon has no sink in the model's main runs, so any that stays shuts the face, and limits the growth by assumption. A lack of deposition by the precursor alone, or a window's upper end, is therefore no sign that it's stable. In the other limit, if its carbon can also become graphite with no barrier, which may be too easy, the precursor alone first goes on depositing at 500 °C in rev-vdW-DF2. Only bare C atoms and chains become graphite, so any other fragments can jam the face, and delay that by over 100 K. At 300 °C in r²SCAN+rVV10; 275 °C in optB88-vdW the cycles don't settle, but swing, and their mean is given. Such swings need the model's uniform layer, and may not be real.", "rev-vdW-DF2": 0.0, "r²SCAN+rVV10": 0.0, "optB88-vdW": 0.0, "RPBE": 0.0}, {"member": "AlH(CH3)2", "note": "As the precursor lands, a ligand already lets go of much of its hold on the metal, so its binding includes that, and its first barriers aren't those of the whole molecule. Whether a search finds such a form is partly chance, and can make similar precursors' binding differ by over 2 eV. The precursor's carbon has no sink in the model's main runs, so any that stays shuts the face, and limits the growth by assumption. A lack of deposition by the precursor alone, or a window's upper end, is therefore no sign that it's stable. In the other limit, if its carbon can also become graphite with no barrier, which may be too easy, the precursor alone first goes on depositing at 500 °C in rev-vdW-DF2. Only bare C atoms and chains become graphite, so any other fragments can jam the face, and delay that by over 100 K. In r²SCAN+rVV10 the equations couldn't be integrated at some temperatures up to 400 °C, which count as giving no growth.", "rev-vdW-DF2": 0.0, "r²SCAN+rVV10": 0.0, "optB88-vdW": 0.0, "RPBE": 0.0}, {"member": "AlH3(N(CH3)3)", "note": "As the precursor lands, a ligand already lets go of much of its hold on the metal, so its binding includes that, and its first barriers aren't those of the whole molecule. Whether a search finds such a form is partly chance, and can make similar precursors' binding differ by over 2 eV. The precursor's carbon has no sink in the model's main runs, so any that stays shuts the face, and limits the growth by assumption. A lack of deposition by the precursor alone, or a window's upper end, is therefore no sign that it's stable. In the other limit, if its carbon can also become graphite with no barrier, which may be too easy, the precursor alone first goes on depositing at 500 °C in rev-vdW-DF2. Only bare C atoms and chains become graphite, so any other fragments can jam the face, and delay that by over 100 K.", "rev-vdW-DF2": 0.0, "r²SCAN+rVV10": 0.0, "optB88-vdW": 0.0, "RPBE": 0.0}], "agreement": {"margin": 25.0, "all methods but RPBE": {"on_each_member's_sign": {"agree": 0, "disagree": 0, "too_close_to_tell": 9}, "on_each_pair's_order": {"agree": 0, "disagree": 0, "too_close_to_tell": 36}}, "all methods": {"on_each_member's_sign": {"agree": 0, "disagree": 0, "too_close_to_tell": 9}, "on_each_pair's_order": {"agree": 0, "disagree": 0, "too_close_to_tell": 36}}, "r²SCAN+rVV10 against rev-vdW-DF2": {"on_each_member's_sign": {"agree": 0, "disagree": 0, "too_close_to_tell": 9}, "on_each_pair's_order": {"agree": 0, "disagree": 0, "too_close_to_tell": 36}, "mean_difference": 0.0, "mean_absolute_difference_as_percent_of_the_mean_size": null, "mean_absolute_difference_in_changes_between_members_as_percent_of_their_mean_size": null}, "optB88-vdW against rev-vdW-DF2": {"on_each_member's_sign": {"agree": 0, "disagree": 0, "too_close_to_tell": 9}, "on_each_pair's_order": {"agree": 0, "disagree": 0, "too_close_to_tell": 36}, "mean_difference": 2.78, "mean_absolute_difference_as_percent_of_the_mean_size": null, "mean_absolute_difference_in_changes_between_members_as_percent_of_their_mean_size": null}, "RPBE against rev-vdW-DF2": {"on_each_member's_sign": {"agree": 0, "disagree": 0, "too_close_to_tell": 9}, "on_each_pair's_order": {"agree": 0, "disagree": 0, "too_close_to_tell": 36}, "mean_difference": 0.0, "mean_absolute_difference_as_percent_of_the_mean_size": null, "mean_absolute_difference_in_changes_between_members_as_percent_of_their_mean_size": null}}}]}